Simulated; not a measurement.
{"material": "Pm-3m TiIr₃(100) on Pm-3m Mg₃NF₃(100)", "family": "metals on semiconductors and insulators", "design": {"substrate": "Mg3NF3", "film": "TiIr3", "fit": 1}, "method": "One abrupt interface between two stoichiometric slabs in vacuum, at 0 K, with the film strained to the substrate. Indices are on the axes of each space group's standard setting. Each crystal was relaxed beforehand in r²SCAN+rVV10 in VASP. The learned potential PET-MAD ranked its faces and endings, and with D3 chose the arrangement, and but for magnetic metals and some other magnets set the film's thinning and inner displacements and each slab's far face, which DFT holds as they are. r²SCAN+rVV10 in our DFT code (PAW, 480 eV, dipole correction) relaxed up to 6 Å on each side of the interface, and the same atoms of each slab alone, for up to three pairs of endings. The values are those of the pair with the highest work of separation less the cost of its two cuts, which is the potential's less what the bare slabs gain in DFT. Band edges are those of the unstrained bulk crystals in HSE06, plus any spin–orbit shift from r²SCAN in VASP, lined up by the atoms' potentials in each slab's middle, and followed to the interface along any field there.", "check_against_measurements": {"summary": "The barriers were compared with published measurements on 249 pairs, whatever face was measured and with a pair's two barriers related by its measured gap, and were 0.45 eV off for electrons and 0.53 for holes (root mean square), with the largest misses on wide gaps. Their differences between two substrates under one metal beat predicting none, though for electrons only narrowly without the gaps of over 5 eV, but those between two metals on one substrate didn't: they were 0.44 eV off against 0.38, though 70% of those measured at 0.2 eV or more had the right sign. The works were compared with those of 62 pairs, mostly from liquid drops on ceramics or glass and then raised by 28% (the median by which the solid metals' calculated surface energies exceed their liquids' measured surface tensions), and were 0.76 J/m² too high on average, most of all on nitrides, SiC and diamond, and their differences were worse than predicting none (1.04 against 0.54 J/m²). The dipole is unchecked. Where two metals' barriers were calculated to differ by 0.65 eV or more, the measured difference was typically a third of that, so a ranking of metals is the calculation's, and may not hold in real contacts. The 25 electron barriers that were calculated at 0.6 eV or less, with 1.5 eV or more for holes, were 0.5 eV too low on average. About a fifth of the library was added after this comparison: most of its magnets, ordered alloys and semimetals, every crystal of over 24 atoms, and those with Pr, Nd or a noble gas. Eleven electron barriers with those metals, seven of them Cr's, were then 0.77 eV off, or 0.43 without Cr on BN, which was 2.2 eV too low. Three more were stopped unfinished.", "properties": {"electron barrier": {"bar": "missed, with an error in a change of substrate of 0.63 eV, against a bar of 0.40 and 1.31 for predicting no change", "least_change_taken_as_resolved": "0.65 eV"}, "hole barrier": {"bar": "missed, with an error in a change of substrate of 0.80 eV, against a bar of 0.40 and 1.71 for predicting no change", "least_change_taken_as_resolved": "0.8 eV"}}, "failed": {"a barrier's change between two metals on one substrate": "an error of 0.44 eV, against a bar of 0.40 and 0.38 for predicting no change", "work of separation": "an error in a change of 1.04 J/m², against a bar of 0.45 and 0.54 for predicting no change"}}, "known_limit": "Against measurements of liquid metals on crystals with a gap, this method's works of separation did worse than predicting no change. They are those of ideal, clean faces, and can be many times the measured ones, above all on diamond, SiC and nitrides.", "warnings": ["Nothing tests how far the two crystals would react in time, or whether this interface could be grown. Other faces, endings or oxygen contents can give very different values."], "substrate": {"formula": "Mg3NF3", "space_group": "Pm-3m", "lattice_lengths_A": [4.181, 4.181, 4.181], "face": "(100)", "cells_in_the_ending": 1, "outer_planes_before_relaxing": "Mg₂NF, MgF₂ at 2.1 Å", "on_the_relaxed_bare_face": "each element's outermost atom lies at a depth of 0.0 Å for F, 0.2 Å for Mg and 0.2 Å for N", "hse06_gap_eV": 5.48, "r2scan_rvv10_gap_without_spin_orbit_coupling_eV": 4.52, "spin_orbit_coupling_included": false, "bare_ionisation_energy_eV": 6.04, "bare_electron_affinity_eV": 0.56}, "film": {"formula": "TiIr3", "space_group": "Pm-3m", "lattice_lengths_A": [3.841, 3.841, 3.841], "face": "(100)", "cells_in_the_ending": 1, "outer_planes_before_relaxing": "TiIr, Ir₂ at 1.9 Å", "on_the_relaxed_bare_face": "each element's outermost atom lies at a depth of 0.0 Å for Ir and 0.1 Å for Ti", "note": "The lattice lengths are the unstrained crystal's, and the bare levels the strained film's.", "bare_work_function_eV": 5.17}, "fit": "5 cells of TiIr₃(100) on 4 of Mg₃NF₃(100), with [02-1] along [010], in 69.9 Å² and 200 atoms; the film is strained by −2.6% and −2.6% in the plane and +2.2% along its normal", "values": {"electron_barrier_eV": 2.38, "hole_barrier_eV": 3.1, "work_of_separation_J_per_m2": 1.48, "shortest_distance_across_A": 2.0, "interface_dipole_eV": 2.23}, "standard_errors": {"electron_barrier_eV": 0.21, "hole_barrier_eV": 0.21, "interface_dipole_eV": 0.24, "shortest_distance_across_A": 0.02}, "definitions": {"electron_barrier_eV": "The substrate's conduction edge less the Fermi level.", "hole_barrier_eV": "The Fermi level less the substrate's valence edge.", "work_of_separation_J_per_m2": "The energy to part the interface into two relaxed slabs, with the film still strained.", "shortest_distance_across_A": "The shortest distance between an atom of the substrate and one of the film.", "interface_dipole_eV": "How far joining raises the film's levels against the substrate's, from where a common vacuum level puts them.", "standard_errors": "Rough allowances for tied endings, a field in a slab, charge in r²SCAN's bands or a semimetal's gap on the k-mesh. They aren't statistical, and leave out the method's own error."}, "search": ["the learned potential PET-MAD, with D3's dispersion, relaxed 32 placings of 4 pairs of endings, and has a work of separation of 1.76 J/m² for this one", "Mg₃NF₃ ends, before relaxing and in one cell of its face, in Mg₂NF, MgF₂ at 2.1 Å", "TiIr₃ ends, before relaxing and in one cell of its face, in TiIr, Ir₂ at 1.9 Å"], "other_endings": ["in the same DFT with TiIr₃ ending in Ir₂, TiIr at 1.9 Å, which ranks 0.01 J/m² behind: electron barrier 2.80 eV, hole barrier 2.68 eV, dipole +1.76 eV and work of separation 1.48 J/m², with a bare work function of 5.12 eV for TiIr₃ and Ir–N nearest across (its joined cell's furthest atom, of Ir, moved 0.85 Å)", "in the same DFT with Mg₃NF₃ ending in MgF₂, Mg₂NF at 2.1 Å, which ranks 0.77 J/m² behind: electron barrier 3.40 eV, hole barrier 2.08 eV, dipole +1.93 eV and work of separation 0.70 J/m², with a bare ionisation energy of 5.32 eV for Mg₃NF₃ and Ti–F nearest across (its joined cell's furthest atom, of F, moved 0.81 Å)", "another pair of endings ties with the first, in this ranking or in the potential's alone, so its values could have come first"], "bonding": "shortest distance across 2.00 Å (Ti–N, the film's atom first); contacts within 1.17 times their covalent radii and 0.7 Å of both atoms' shortest: Ti–N 2.9 per nm² at 2.00–2.02 Å, Ti–F 1.4 per nm² at 2.39 Å, Ir–Mg 11.4 per nm² at 2.68–3.30 Å, Ti–Mg 5.7 per nm² at 2.92–3.47 Å", "structure": {"cell_A": [[8.362, 0.0, 0.0], [0.0, 8.362, 0.0], [0.0, 0.0, 44.8]], "symbols": "Mg F F Mg Mg N F Mg F F Mg Mg N F Mg F F Mg Mg N F Mg F F Mg Mg N F Mg F F Mg Mg N F Mg F F Mg Mg N F Mg F F Mg Mg N F Mg F F Mg Mg N F Mg F F Mg Mg N F Mg F F Mg Mg N F Mg F F Mg Mg N F Mg F F Mg Mg N F Mg F F Mg Mg N F Mg F F Mg Mg N F Mg F F Mg Mg N F Mg F F Mg Mg N F Mg F F Mg Mg N F Mg F F Mg Mg N F Mg F F Mg Mg N F Mg F F Mg Mg N F Ir Ir Ti Ir Ir Ir Ti Ir Ir Ir Ti Ir Ir Ir Ti Ir Ir Ir Ti Ir Ir Ir Ti Ir Ir Ir Ti Ir Ir Ir Ti Ir Ir Ir Ti Ir Ir Ir Ti Ir Ir Ir Ti Ir Ir Ir Ti Ir Ir Ir Ti Ir Ir Ir Ti Ir Ir Ir Ti Ir", "substrate_atoms": 140, "positions_from_the_learned_potential_A": [[2.09, 2.09, 6.88], [2.08, 8.36, 6.81], [8.36, 2.09, 6.81], [8.36, 2.09, 8.9], [2.09, 8.36, 8.9], [2.09, 2.09, 8.93], [8.36, 8.36, 8.94], [2.09, 2.09, 11.02], [2.09, 8.36, 11.02], [8.36, 2.09, 11.02], [0.0, 2.09, 13.12], [2.09, 0.0, 13.12], [2.09, 2.09, 13.12], [0.0, 0.0, 13.12], [2.09, 2.09, 15.21], [2.09, 0.0, 15.21], [0.0, 2.09, 15.21], [0.0, 2.09, 17.3], [2.09, 0.0, 17.3], [2.09, 2.09, 17.3], [0.0, 0.0, 17.3], [2.09, 2.09, 19.39], [2.09, 0.0, 19.39], [0.0, 2.09, 19.39], [0.01, 2.09, 21.47], [2.09, 8.36, 21.47], [2.1, 2.08, 21.49], [0.0, 0.0, 21.48], [2.13, 2.02, 23.56], [2.03, 8.35, 23.62], [0.03, 1.99, 23.61], [0.08, 2.15, 25.65], [2.16, 8.33, 25.82], [2.15, 2.05, 25.8], [0.03, 8.2, 25.91], [2.09, 6.27, 6.88], [2.08, 4.18, 6.81], [8.36, 6.27, 6.81], [8.36, 6.27, 8.9], [2.09, 4.18, 8.9], [2.09, 6.27, 8.93], [8.36, 4.18, 8.94], [2.09, 6.27, 11.02], [2.09, 4.18, 11.02], [8.36, 6.27, 11.02], [0.0, 6.27, 13.12], [2.09, 4.18, 13.12], [2.09, 6.27, 13.12], [0.0, 4.18, 13.12], [2.09, 6.27, 15.21], [2.09, 4.18, 15.21], [0.0, 6.27, 15.21], [0.0, 6.27, 17.3], [2.09, 4.18, 17.3], [2.09, 6.27, 17.3], [0.0, 4.18, 17.3], [2.09, 6.27, 19.39], [2.09, 4.18, 19.39], [0.0, 6.27, 19.39], [8.36, 6.27, 21.47], [2.09, 4.18, 21.49], [2.08, 6.27, 21.49], [0.0, 4.18, 21.51], [2.02, 6.29, 23.57], [2.08, 4.15, 23.56], [8.33, 6.34, 23.65], [0.02, 6.13, 25.82], [2.13, 4.13, 25.61], [2.08, 6.21, 25.73], [0.05, 4.17, 25.21], [6.27, 2.09, 6.88], [6.27, 8.36, 6.81], [4.18, 2.09, 6.81], [4.18, 2.09, 8.9], [6.27, 8.36, 8.9], [6.27, 2.09, 8.93], [4.18, 8.36, 8.94], [6.27, 2.09, 11.02], [6.27, 8.36, 11.02], [4.18, 2.09, 11.02], [4.18, 2.09, 13.12], [6.27, 0.0, 13.12], [6.27, 2.09, 13.12], [4.18, 0.0, 13.12], [6.27, 2.09, 15.21], [6.27, 0.0, 15.21], [4.18, 2.09, 15.21], [4.18, 2.09, 17.3], [6.27, 0.0, 17.3], [6.27, 2.09, 17.3], [4.18, 0.0, 17.3], [6.27, 2.09, 19.39], [6.27, 0.0, 19.39], [4.18, 2.09, 19.39], [4.19, 2.09, 21.48], [6.28, 0.01, 21.47], [6.28, 2.09, 21.49], [4.19, 0.0, 21.5], [6.31, 2.1, 23.56], [6.35, 0.03, 23.66], [4.21, 2.08, 23.59], [4.24, 2.19, 25.7], [6.2, 0.03, 25.76], [6.38, 2.18, 25.74], [4.19, 0.09, 25.29], [6.27, 6.27, 6.88], [6.27, 4.18, 6.81], [4.18, 6.27, 6.81], [4.18, 6.27, 8.9], [6.27, 4.18, 8.9], [6.27, 6.27, 8.93], [4.18, 4.18, 8.94], [6.27, 6.27, 11.02], [6.27, 4.18, 11.02], [4.18, 6.27, 11.02], [4.18, 6.27, 13.12], [6.27, 4.18, 13.12], [6.27, 6.27, 13.12], [4.18, 4.18, 13.12], [6.27, 6.27, 15.21], [6.27, 4.18, 15.21], [4.18, 6.27, 15.21], [4.18, 6.27, 17.3], [6.27, 4.18, 17.3], [6.27, 6.27, 17.3], [4.18, 4.18, 17.3], [6.27, 6.27, 19.39], [6.27, 4.18, 19.39], [4.18, 6.27, 19.39], [4.17, 6.27, 21.48], [6.27, 4.19, 21.48], [6.27, 6.28, 21.49], [4.19, 4.19, 21.5], [6.27, 6.32, 23.56], [6.29, 4.21, 23.57], [4.16, 6.33, 23.54], [4.07, 6.24, 25.56], [6.25, 4.23, 25.62], [6.13, 6.28, 25.74], [4.16, 4.17, 25.14], [2.69, 2.9, 37.99], [0.18, 3.74, 37.99], [1.85, 4.58, 36.08], [1.01, 2.07, 36.13], [2.68, 2.9, 34.15], [0.17, 3.74, 34.15], [1.85, 4.58, 32.2], [1.02, 2.02, 32.17], [2.69, 2.94, 30.23], [0.19, 3.7, 30.35], [1.97, 4.71, 28.44], [0.87, 2.3, 28.21], [4.36, 7.92, 37.99], [1.85, 0.39, 37.99], [3.52, 1.23, 36.08], [2.68, 7.08, 36.13], [4.36, 7.92, 34.15], [1.85, 0.39, 34.15], [3.54, 1.22, 32.2], [2.63, 7.1, 32.19], [4.3, 7.92, 30.33], [1.82, 0.43, 30.08], [3.41, 1.4, 28.35], [3.01, 7.08, 28.19], [7.7, 1.23, 37.99], [5.19, 2.07, 37.99], [6.87, 2.9, 36.08], [6.03, 0.39, 36.13], [7.7, 1.23, 34.15], [5.19, 2.07, 34.15], [6.87, 2.91, 32.22], [6.04, 0.4, 32.15], [7.65, 1.23, 30.09], [5.16, 2.09, 30.19], [6.53, 2.45, 27.75], [5.8, 0.22, 28.36], [1.01, 6.25, 37.99], [6.87, 7.08, 37.99], [0.18, 7.92, 36.08], [7.7, 5.41, 36.13], [1.01, 6.25, 34.15], [6.86, 7.08, 34.15], [0.14, 7.93, 32.17], [7.72, 5.42, 32.19], [1.04, 6.27, 30.16], [6.89, 7.01, 30.18], [0.12, 7.93, 28.33], [7.78, 5.0, 28.29], [6.03, 4.57, 37.99], [3.52, 5.41, 37.99], [5.19, 6.25, 36.08], [4.36, 3.74, 36.13], [6.03, 4.58, 34.15], [3.52, 5.41, 34.15], [5.2, 6.25, 32.23], [4.35, 3.74, 32.2], [6.04, 4.55, 30.31], [3.56, 5.44, 30.31], [5.78, 6.18, 27.7], [4.45, 3.93, 28.26]], "relaxed_positions_A": [[2.09, 2.09, 6.88], [2.08, 8.36, 6.81], [8.36, 2.09, 6.81], [8.36, 2.09, 8.9], [2.09, 8.36, 8.9], [2.09, 2.09, 8.93], [8.36, 8.36, 8.94], [2.09, 2.09, 11.02], [2.09, 8.36, 11.02], [8.36, 2.09, 11.02], [0.0, 2.09, 13.12], [2.09, 0.0, 13.12], [2.09, 2.09, 13.12], [0.0, 0.0, 13.12], [2.09, 2.09, 15.21], [2.09, 0.0, 15.21], [0.0, 2.09, 15.21], [0.0, 2.09, 17.3], [2.09, 0.0, 17.3], [2.09, 2.09, 17.3], [0.0, 0.0, 17.3], [2.09, 2.09, 19.39], [2.09, 0.0, 19.39], [0.0, 2.09, 19.39], [0.01, 2.08, 21.48], [2.09, 8.35, 21.48], [2.1, 2.08, 21.49], [0.0, -0.0, 21.46], [2.12, 2.02, 23.58], [2.03, 8.34, 23.6], [0.03, 2.0, 23.62], [0.09, 2.16, 25.72], [2.16, 8.32, 25.85], [2.15, 2.04, 25.76], [0.03, 8.22, 26.02], [2.09, 6.27, 6.88], [2.08, 4.18, 6.81], [8.36, 6.27, 6.81], [8.36, 6.27, 8.9], [2.09, 4.18, 8.9], [2.09, 6.27, 8.93], [8.36, 4.18, 8.94], [2.09, 6.27, 11.02], [2.09, 4.18, 11.02], [8.36, 6.27, 11.02], [0.0, 6.27, 13.12], [2.09, 4.18, 13.12], [2.09, 6.27, 13.12], [0.0, 4.18, 13.12], [2.09, 6.27, 15.21], [2.09, 4.18, 15.21], [0.0, 6.27, 15.21], [0.0, 6.27, 17.3], [2.09, 4.18, 17.3], [2.09, 6.27, 17.3], [0.0, 4.18, 17.3], [2.09, 6.27, 19.39], [2.09, 4.18, 19.39], [0.0, 6.27, 19.39], [8.36, 6.27, 21.48], [2.09, 4.17, 21.5], [2.08, 6.27, 21.49], [-0.0, 4.18, 21.49], [2.0, 6.29, 23.58], [2.07, 4.15, 23.55], [8.33, 6.33, 23.61], [0.02, 6.11, 25.91], [2.16, 4.12, 25.61], [2.07, 6.21, 25.72], [0.01, 4.18, 25.24], [6.27, 2.09, 6.88], [6.27, 8.36, 6.81], [4.18, 2.09, 6.81], [4.18, 2.09, 8.9], [6.27, 8.36, 8.9], [6.27, 2.09, 8.93], [4.18, 8.36, 8.94], [6.27, 2.09, 11.02], [6.27, 8.36, 11.02], [4.18, 2.09, 11.02], [4.18, 2.09, 13.12], [6.27, 0.0, 13.12], [6.27, 2.09, 13.12], [4.18, 0.0, 13.12], [6.27, 2.09, 15.21], [6.27, 0.0, 15.21], [4.18, 2.09, 15.21], [4.18, 2.09, 17.3], [6.27, 0.0, 17.3], [6.27, 2.09, 17.3], [4.18, 0.0, 17.3], [6.27, 2.09, 19.39], [6.27, 0.0, 19.39], [4.18, 2.09, 19.39], [4.19, 2.09, 21.49], [6.28, 0.0, 21.48], [6.29, 2.09, 21.49], [4.19, 0.0, 21.49], [6.32, 2.08, 23.58], [6.36, 0.02, 23.65], [4.22, 2.08, 23.57], [4.23, 2.17, 25.68], [6.21, 0.03, 25.81], [6.35, 2.17, 25.74], [4.2, 0.06, 25.29], [6.27, 6.27, 6.88], [6.27, 4.18, 6.81], [4.18, 6.27, 6.81], [4.18, 6.27, 8.9], [6.27, 4.18, 8.9], [6.27, 6.27, 8.93], [4.18, 4.18, 8.94], [6.27, 6.27, 11.02], [6.27, 4.18, 11.02], [4.18, 6.27, 11.02], [4.18, 6.27, 13.12], [6.27, 4.18, 13.12], [6.27, 6.27, 13.12], [4.18, 4.18, 13.12], [6.27, 6.27, 15.21], [6.27, 4.18, 15.21], [4.18, 6.27, 15.21], [4.18, 6.27, 17.3], [6.27, 4.18, 17.3], [6.27, 6.27, 17.3], [4.18, 4.18, 17.3], [6.27, 6.27, 19.39], [6.27, 4.18, 19.39], [4.18, 6.27, 19.39], [4.17, 6.27, 21.49], [6.27, 4.19, 21.49], [6.27, 6.28, 21.49], [4.19, 4.18, 21.48], [6.29, 6.33, 23.58], [6.29, 4.2, 23.56], [4.17, 6.31, 23.54], [4.07, 6.27, 25.57], [6.24, 4.23, 25.6], [6.16, 6.28, 25.73], [4.18, 4.17, 25.19], [2.63, 2.94, 38.11], [0.12, 3.78, 38.11], [1.8, 4.62, 36.2], [0.96, 2.11, 36.25], [2.63, 2.94, 34.27], [0.12, 3.78, 34.27], [1.8, 4.63, 32.31], [0.97, 2.08, 32.29], [2.64, 2.99, 30.32], [0.13, 3.75, 30.48], [1.94, 4.77, 28.48], [0.76, 2.34, 28.32], [4.31, 7.96, 38.11], [1.8, 0.44, 38.11], [3.47, 1.27, 36.2], [2.63, 7.13, 36.25], [4.3, 7.96, 34.27], [1.79, 0.44, 34.27], [3.48, 1.27, 32.29], [2.59, 7.14, 32.3], [4.25, 7.96, 30.45], [1.77, 0.47, 30.15], [3.29, 1.52, 28.36], [3.12, 7.12, 28.25], [7.65, 1.27, 38.11], [5.14, 2.11, 38.11], [6.81, 2.95, 36.2], [5.98, 0.44, 36.25], [7.65, 1.27, 34.27], [5.14, 2.11, 34.27], [6.8, 2.93, 32.31], [5.98, 0.44, 32.28], [7.59, 1.26, 30.2], [5.1, 2.13, 30.29], [6.46, 2.44, 27.74], [5.73, 0.22, 28.44], [0.96, 6.29, 38.11], [6.81, 7.13, 38.11], [0.12, 7.96, 36.2], [7.65, 5.45, 36.25], [0.96, 6.29, 34.27], [6.81, 7.13, 34.27], [0.1, 7.98, 32.25], [7.66, 5.46, 32.31], [0.99, 6.31, 30.19], [6.83, 7.07, 30.29], [0.04, 8.0, 28.4], [7.75, 5.0, 28.38], [5.98, 4.62, 38.11], [3.47, 5.45, 38.11], [5.14, 6.29, 36.2], [4.3, 3.78, 36.25], [5.98, 4.62, 34.27], [3.47, 5.45, 34.27], [5.16, 6.3, 32.33], [4.31, 3.78, 32.31], [6.01, 4.6, 30.4], [3.51, 5.49, 30.41], [5.79, 6.2, 27.7], [4.43, 3.95, 28.34]], "largest_force_eV_per_A": 0.073}, "run_times": ["structure search with the learned potential PET-MAD and D3 (200 atoms): 354 s on 16 vCPUs (AMD EPYC).", "r²SCAN+rVV10 potentials and edges of a bulk crystal in our DFT code (7 atoms): 17 s on 16 vCPUs (Intel Xeon).", "HSE06 band edges of a bulk crystal in our DFT code (7 atoms): 4 s on 16 vCPUs (Intel Xeon).", "r²SCAN+rVV10 relaxation of a slab in our DFT code, 7 runs (60 to 200 atoms): 38 to 1,147 s each on 16 vCPUs (Intel Xeon).", "r²SCAN+rVV10 single point of a slab in our DFT code, 7 runs (60 to 200 atoms): 80 to 715 s each on 16 vCPUs (AMD EPYC, Intel Xeon)."]}